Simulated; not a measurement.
{"series": "Thermal ALD from MoH2Cp2 and SiH2Cl2", "what_changes": "the film or its face", "about": "These values are gathered from the members' own records, and the series may have further members that aren't given here. A pair of members is compared in the methods that have both. The methods disagree on it if two put it in opposite orders, each by more than any stated margin, and it's otherwise too close to tell if one is within that margin. Signs are counted likewise. A percentage is null where the mean size is within the margin. Agreement between methods doesn't show that they're right.", "quantities": [{"quantity": "the lowest temperature at which one dose of the precursor by itself leaves a C atom a nm² in broken ligands, in K", "methods_and_checks": ["Our own mean-field simulations of thermal ALD on one face of the film, every 25 °C from 50 to 650 °C, with rate constants from plane-wave DFT: rev-vdW-DF2's structures and vibrations, and each functional's single points. Doses are 10 Pa of the precursor for 2 s and 100 Pa of each co-reactant for 10 s. optB88-vdW is close kin to rev-vdW-DF2, and RPBE has no dispersion, which can give a molecule a false barrier to landing. The model has only the film's own surface and buries free carbon only where a quantity says so, so it can miss the decomposition that ends a real window. It assumes that by-products never return, so that an uphill cycle can run, that a dose of Si or B limits itself, and that just one layer of a compound film can react in a cycle, and mixes freely. It also assumes that H and a co-reactant's own species don't crowd the precursor's, though in DFT's layers they do. Many windows rest on that, so a note gives rev-vdW-DF2's value with shared crowding where it differs. Each cycle has its own list of steps, whose choice can change a carbon-bearing precursor's growth hundreds of times, and decide whether there is any. A full layer can jam, since a step's products need their whole size in it, which can give a false lack of growth. Growth can be very sensitive to those sizes: making one residue 7% smaller cut one cycle's a hundredfold, and giving fragments that differ only in H their own sizes, in place of one, moved some onsets by over 200 K, in several functionals alike. Growth counts as the film's where it's near its composition, the precursor doesn't go on depositing with its residues, and no one foreign solid stays favoured, with over one atom a nm² of its foreign elements on the face, through all the doses (in unlimited growth, the precursor's) of the last cycle, or of most of the last ones where they swing. One usually is after some dose, so a real film may be impure. Growth doesn't count as self-limited where a longer dose of the precursor, or of a co-reactant with Al or Zn, was found to raise the deposit steeply, to several layers. All four functionals put every checked deposition from a halide, a carbonyl or RuO4 too far uphill, by about half of its enthalpy's mean size, so a lack of growth, or etching, may be false even where they agree. This model missed our pass mark against published processes (70% of each outcome right, and temperatures within 50 K, better than guessing their median and 75% in order). So did an earlier version, whose cases guided its changes. It ran at its own doses, on flat faces, and is fitted to no case, but wasn't built blind to any. Growth counted, self-limited or not, at any temperature that the paper tried, unless one foreign solid stayed favoured. The figures are rev-vdW-DF2's. Its new cases are too few for a pass. Of 6 processes that grew the metal, it grew it in 3, but all of those are just old cases with one more dose. In 6 that grew an oxide or a nitride, it grew no metal, but nothing else either. For 7 precursors, its temperatures of decomposition were a mean 219 K from the published ones (42% of the absolute temperature; +162 K with its sign), or 120 K (23%; +40 K) if their carbon can become graphite, against 85 K for guessing their median. Many of the published ones are only upper bounds, and one is disputed. On the old cases, which are no test of the changes, it grew the metal in 19 of the 24 that did (RPBE in 4, and rev-vdW-DF2 in 2 if every adsorbate crowds every other), and wrongly in 3 of the 11 that didn't. It was off by 78 K (16%; +58 K) in 18 lowest reported temperatures of growth, against 47 K for guessing, and by 267 K (50%; +255 K) in 8 of decomposition, or 126 K (24%; +37 K) with graphite, against 86 K. Temperatures outside 50 to 650 °C count as those ends, and without graphite 9 of the 15 precursors didn't decompose below 650 °C. Most of the processes that grew the metal burn the ligands of Ru, Rh or Ir, and none confirms the model's growth from a chloride, or of a silicide or an aluminide. The model also missed our pass mark on published processes for Co, Cu, Ni, Pt, W and four nitrides, with no silicide or aluminide among them. They were listed beforehand, but the model was then changed after runs on closely related cycles, and a few weren't calculated. In rev-vdW-DF2 it grew the metal in 13 of 15 that did (7 if every adsorbate crowds every other, and 4 in RPBE), though two of those were only a Cu precursor's own decomposition. The count stayed at 13 until more of nitrogen's steps were added, which made it 14, but that came after these results had been seen, so the gain is no test. It grew the metal in just 2 of 12 more that had been set aside as poorer tests. It grew a conducting nitride in 2 of 10 that did, and only from 450 °C. Of 28 that gave an oxide, another nitride or nothing, it wrongly grew the conductor in 11 (4 with that crowding), and nothing in 14. With O₂ or O₃ as the only co-reactant, all 12 processes of Co, Cu, Ni and W really gave oxides, but it gave the metal in 7. It was off by a mean 122 K (23% of the absolute temperature; +89 K with its sign) in 11 lowest reported temperatures of growth, most of all on the nitrides, against 79 K for guessing their median. In 11 temperatures of decomposition, many only bounds and none on Cu or Ni, it was off by 264 K (51%; +264 K), or 135 K (26%; +84 K) with graphite, against 66 K. Those figures count as 650 °C the 2 that didn't grow below that, and the 7 that didn't decompose (1 with graphite)."], "members": [{"member": "Mo₃Si(110)", "note": "Perhaps lower in rev-vdW-DF2, r²SCAN+rVV10 and optB88-vdW. Any metal from the precursor by itself grows at this compound face's rates, though it would soon cover the face, so such growth may be false. The precursor's carbon has no sink in the model's main runs, so any that stays shuts the face, and limits the growth by assumption. A lack of deposition by the precursor alone, or a window's upper end, is therefore no sign that it's stable. In the other limit, if its carbon can also become graphite with no barrier, which may be too easy, the precursor alone first goes on depositing at 500 °C in rev-vdW-DF2. Only bare C atoms and chains become graphite, so any other fragments can jam the face, and delay that by over 100 K.", "rev-vdW-DF2": 323.0, "r²SCAN+rVV10": 323.0, "optB88-vdW": 323.0, "RPBE": 923.0}, {"member": "Mo₅Si₃(110)", "note": "Perhaps lower in rev-vdW-DF2, r²SCAN+rVV10 and optB88-vdW. The precursor's carbon has no sink in the model's main runs, so any that stays shuts the face, and limits the growth by assumption. A lack of deposition by the precursor alone, or a window's upper end, is therefore no sign that it's stable. In the other limit, if its carbon can also become graphite with no barrier, which may be too easy, the precursor alone first goes on depositing at 625 °C in rev-vdW-DF2. Only bare C atoms and chains become graphite, so any other fragments can jam the face, and delay that by over 100 K.", "rev-vdW-DF2": 323.0, "r²SCAN+rVV10": 323.0, "optB88-vdW": 323.0, "RPBE": 773.0}], "agreement": {"margin": 25.0, "all methods but RPBE": {"on_each_member's_sign": {"agree": 2, "disagree": 0}, "on_each_pair's_order": {"agree": 0, "disagree": 0, "too_close_to_tell": 1}}, "all methods": {"on_each_member's_sign": {"agree": 2, "disagree": 0}, "on_each_pair's_order": {"agree": 0, "disagree": 0, "too_close_to_tell": 1}}, "r²SCAN+rVV10 against rev-vdW-DF2": {"on_each_member's_sign": {"agree": 2, "disagree": 0}, "on_each_pair's_order": {"agree": 0, "disagree": 0, "too_close_to_tell": 1}, "mean_difference": 0.0, "mean_absolute_difference_as_percent_of_the_mean_size": 0.0, "mean_absolute_difference_in_changes_between_members_as_percent_of_their_mean_size": null}, "optB88-vdW against rev-vdW-DF2": {"on_each_member's_sign": {"agree": 2, "disagree": 0}, "on_each_pair's_order": {"agree": 0, "disagree": 0, "too_close_to_tell": 1}, "mean_difference": 0.0, "mean_absolute_difference_as_percent_of_the_mean_size": 0.0, "mean_absolute_difference_in_changes_between_members_as_percent_of_their_mean_size": null}, "RPBE against rev-vdW-DF2": {"on_each_member's_sign": {"agree": 2, "disagree": 0}, "on_each_pair's_order": {"agree": 0, "disagree": 0, "too_close_to_tell": 1}, "mean_difference": 525.0, "mean_absolute_difference_as_percent_of_the_mean_size": 162.5, "mean_absolute_difference_in_changes_between_members_as_percent_of_their_mean_size": null}}}, {"quantity": "the lowest temperature at which the precursor by itself goes on depositing if its carbon can also become graphite with no barrier, in K", "methods_and_checks": ["Our own mean-field simulations of thermal ALD on one face of the film, every 25 °C from 50 to 650 °C, with rate constants from plane-wave DFT: rev-vdW-DF2's structures and vibrations, and each functional's single points. Doses are 10 Pa of the precursor for 2 s and 100 Pa of each co-reactant for 10 s. optB88-vdW is close kin to rev-vdW-DF2, and RPBE has no dispersion, which can give a molecule a false barrier to landing. The model has only the film's own surface and buries free carbon only where a quantity says so, so it can miss the decomposition that ends a real window. It assumes that by-products never return, so that an uphill cycle can run, that a dose of Si or B limits itself, and that just one layer of a compound film can react in a cycle, and mixes freely. It also assumes that H and a co-reactant's own species don't crowd the precursor's, though in DFT's layers they do. Many windows rest on that, so a note gives rev-vdW-DF2's value with shared crowding where it differs. Each cycle has its own list of steps, whose choice can change a carbon-bearing precursor's growth hundreds of times, and decide whether there is any. A full layer can jam, since a step's products need their whole size in it, which can give a false lack of growth. Growth can be very sensitive to those sizes: making one residue 7% smaller cut one cycle's a hundredfold, and giving fragments that differ only in H their own sizes, in place of one, moved some onsets by over 200 K, in several functionals alike. Growth counts as the film's where it's near its composition, the precursor doesn't go on depositing with its residues, and no one foreign solid stays favoured, with over one atom a nm² of its foreign elements on the face, through all the doses (in unlimited growth, the precursor's) of the last cycle, or of most of the last ones where they swing. One usually is after some dose, so a real film may be impure. Growth doesn't count as self-limited where a longer dose of the precursor, or of a co-reactant with Al or Zn, was found to raise the deposit steeply, to several layers. All four functionals put every checked deposition from a halide, a carbonyl or RuO4 too far uphill, by about half of its enthalpy's mean size, so a lack of growth, or etching, may be false even where they agree. This model missed our pass mark against published processes (70% of each outcome right, and temperatures within 50 K, better than guessing their median and 75% in order). So did an earlier version, whose cases guided its changes. It ran at its own doses, on flat faces, and is fitted to no case, but wasn't built blind to any. Growth counted, self-limited or not, at any temperature that the paper tried, unless one foreign solid stayed favoured. The figures are rev-vdW-DF2's. Its new cases are too few for a pass. Of 6 processes that grew the metal, it grew it in 3, but all of those are just old cases with one more dose. In 6 that grew an oxide or a nitride, it grew no metal, but nothing else either. For 7 precursors, its temperatures of decomposition were a mean 219 K from the published ones (42% of the absolute temperature; +162 K with its sign), or 120 K (23%; +40 K) if their carbon can become graphite, against 85 K for guessing their median. Many of the published ones are only upper bounds, and one is disputed. On the old cases, which are no test of the changes, it grew the metal in 19 of the 24 that did (RPBE in 4, and rev-vdW-DF2 in 2 if every adsorbate crowds every other), and wrongly in 3 of the 11 that didn't. It was off by 78 K (16%; +58 K) in 18 lowest reported temperatures of growth, against 47 K for guessing, and by 267 K (50%; +255 K) in 8 of decomposition, or 126 K (24%; +37 K) with graphite, against 86 K. Temperatures outside 50 to 650 °C count as those ends, and without graphite 9 of the 15 precursors didn't decompose below 650 °C. Most of the processes that grew the metal burn the ligands of Ru, Rh or Ir, and none confirms the model's growth from a chloride, or of a silicide or an aluminide. The model also missed our pass mark on published processes for Co, Cu, Ni, Pt, W and four nitrides, with no silicide or aluminide among them. They were listed beforehand, but the model was then changed after runs on closely related cycles, and a few weren't calculated. In rev-vdW-DF2 it grew the metal in 13 of 15 that did (7 if every adsorbate crowds every other, and 4 in RPBE), though two of those were only a Cu precursor's own decomposition. The count stayed at 13 until more of nitrogen's steps were added, which made it 14, but that came after these results had been seen, so the gain is no test. It grew the metal in just 2 of 12 more that had been set aside as poorer tests. It grew a conducting nitride in 2 of 10 that did, and only from 450 °C. Of 28 that gave an oxide, another nitride or nothing, it wrongly grew the conductor in 11 (4 with that crowding), and nothing in 14. With O₂ or O₃ as the only co-reactant, all 12 processes of Co, Cu, Ni and W really gave oxides, but it gave the metal in 7. It was off by a mean 122 K (23% of the absolute temperature; +89 K with its sign) in 11 lowest reported temperatures of growth, most of all on the nitrides, against 79 K for guessing their median. In 11 temperatures of decomposition, many only bounds and none on Cu or Ni, it was off by 264 K (51%; +264 K), or 135 K (26%; +84 K) with graphite, against 66 K. Those figures count as 650 °C the 2 that didn't grow below that, and the 7 that didn't decompose (1 with graphite)."], "members": [{"member": "Mo₃Si(110)", "note": "Any metal from the precursor by itself grows at this compound face's rates, though it would soon cover the face, so such growth may be false. The precursor's carbon has no sink in the model's main runs, so any that stays shuts the face, and limits the growth by assumption. A lack of deposition by the precursor alone, or a window's upper end, is therefore no sign that it's stable. In the other limit, if its carbon can also become graphite with no barrier, which may be too easy, the precursor alone first goes on depositing at 500 °C in rev-vdW-DF2. Only bare C atoms and chains become graphite, so any other fragments can jam the face, and delay that by over 100 K.", "rev-vdW-DF2": 773.0, "r²SCAN+rVV10": 848.0, "optB88-vdW": 748.0, "RPBE": 923.0}, {"member": "Mo₅Si₃(110)", "note": "No temperature can be given in r²SCAN+rVV10 and RPBE. The precursor's carbon has no sink in the model's main runs, so any that stays shuts the face, and limits the growth by assumption. A lack of deposition by the precursor alone, or a window's upper end, is therefore no sign that it's stable. In the other limit, if its carbon can also become graphite with no barrier, which may be too easy, the precursor alone first goes on depositing at 625 °C in rev-vdW-DF2. Only bare C atoms and chains become graphite, so any other fragments can jam the face, and delay that by over 100 K.", "rev-vdW-DF2": 898.0, "optB88-vdW": 848.0}], "agreement": {"margin": 25.0, "all methods but RPBE": {"on_each_member's_sign": {"agree": 2, "disagree": 0}, "on_each_pair's_order": {"agree": 1, "disagree": 0}}, "all methods": {"on_each_member's_sign": {"agree": 2, "disagree": 0}, "on_each_pair's_order": {"agree": 1, "disagree": 0}}, "optB88-vdW against rev-vdW-DF2": {"on_each_member's_sign": {"agree": 2, "disagree": 0}, "on_each_pair's_order": {"agree": 1, "disagree": 0}, "mean_difference": -37.5, "mean_absolute_difference_as_percent_of_the_mean_size": 4.5, "mean_absolute_difference_in_changes_between_members_as_percent_of_their_mean_size": 20.0}}}, {"quantity": "the width of the film's window of self-limited growth up to 400 °C, in K (25 for each temperature in it)", "methods_and_checks": ["Our own mean-field simulations of thermal ALD on one face of the film, every 25 °C from 50 to 650 °C, with rate constants from plane-wave DFT: rev-vdW-DF2's structures and vibrations, and each functional's single points. Doses are 10 Pa of the precursor for 2 s and 100 Pa of each co-reactant for 10 s. optB88-vdW is close kin to rev-vdW-DF2, and RPBE has no dispersion, which can give a molecule a false barrier to landing. The model has only the film's own surface and buries free carbon only where a quantity says so, so it can miss the decomposition that ends a real window. It assumes that by-products never return, so that an uphill cycle can run, that a dose of Si or B limits itself, and that just one layer of a compound film can react in a cycle, and mixes freely. It also assumes that H and a co-reactant's own species don't crowd the precursor's, though in DFT's layers they do. Many windows rest on that, so a note gives rev-vdW-DF2's value with shared crowding where it differs. Each cycle has its own list of steps, whose choice can change a carbon-bearing precursor's growth hundreds of times, and decide whether there is any. A full layer can jam, since a step's products need their whole size in it, which can give a false lack of growth. Growth can be very sensitive to those sizes: making one residue 7% smaller cut one cycle's a hundredfold, and giving fragments that differ only in H their own sizes, in place of one, moved some onsets by over 200 K, in several functionals alike. Growth counts as the film's where it's near its composition, the precursor doesn't go on depositing with its residues, and no one foreign solid stays favoured, with over one atom a nm² of its foreign elements on the face, through all the doses (in unlimited growth, the precursor's) of the last cycle, or of most of the last ones where they swing. One usually is after some dose, so a real film may be impure. Growth doesn't count as self-limited where a longer dose of the precursor, or of a co-reactant with Al or Zn, was found to raise the deposit steeply, to several layers. All four functionals put every checked deposition from a halide, a carbonyl or RuO4 too far uphill, by about half of its enthalpy's mean size, so a lack of growth, or etching, may be false even where they agree. This model missed our pass mark against published processes (70% of each outcome right, and temperatures within 50 K, better than guessing their median and 75% in order). So did an earlier version, whose cases guided its changes. It ran at its own doses, on flat faces, and is fitted to no case, but wasn't built blind to any. Growth counted, self-limited or not, at any temperature that the paper tried, unless one foreign solid stayed favoured. The figures are rev-vdW-DF2's. Its new cases are too few for a pass. Of 6 processes that grew the metal, it grew it in 3, but all of those are just old cases with one more dose. In 6 that grew an oxide or a nitride, it grew no metal, but nothing else either. For 7 precursors, its temperatures of decomposition were a mean 219 K from the published ones (42% of the absolute temperature; +162 K with its sign), or 120 K (23%; +40 K) if their carbon can become graphite, against 85 K for guessing their median. Many of the published ones are only upper bounds, and one is disputed. On the old cases, which are no test of the changes, it grew the metal in 19 of the 24 that did (RPBE in 4, and rev-vdW-DF2 in 2 if every adsorbate crowds every other), and wrongly in 3 of the 11 that didn't. It was off by 78 K (16%; +58 K) in 18 lowest reported temperatures of growth, against 47 K for guessing, and by 267 K (50%; +255 K) in 8 of decomposition, or 126 K (24%; +37 K) with graphite, against 86 K. Temperatures outside 50 to 650 °C count as those ends, and without graphite 9 of the 15 precursors didn't decompose below 650 °C. Most of the processes that grew the metal burn the ligands of Ru, Rh or Ir, and none confirms the model's growth from a chloride, or of a silicide or an aluminide. The model also missed our pass mark on published processes for Co, Cu, Ni, Pt, W and four nitrides, with no silicide or aluminide among them. They were listed beforehand, but the model was then changed after runs on closely related cycles, and a few weren't calculated. In rev-vdW-DF2 it grew the metal in 13 of 15 that did (7 if every adsorbate crowds every other, and 4 in RPBE), though two of those were only a Cu precursor's own decomposition. The count stayed at 13 until more of nitrogen's steps were added, which made it 14, but that came after these results had been seen, so the gain is no test. It grew the metal in just 2 of 12 more that had been set aside as poorer tests. It grew a conducting nitride in 2 of 10 that did, and only from 450 °C. Of 28 that gave an oxide, another nitride or nothing, it wrongly grew the conductor in 11 (4 with that crowding), and nothing in 14. With O₂ or O₃ as the only co-reactant, all 12 processes of Co, Cu, Ni and W really gave oxides, but it gave the metal in 7. It was off by a mean 122 K (23% of the absolute temperature; +89 K with its sign) in 11 lowest reported temperatures of growth, most of all on the nitrides, against 79 K for guessing their median. In 11 temperatures of decomposition, many only bounds and none on Cu or Ni, it was off by 264 K (51%; +264 K), or 135 K (26%; +84 K) with graphite, against 66 K. Those figures count as 650 °C the 2 that didn't grow below that, and the 7 that didn't decompose (1 with graphite)."], "members": [{"member": "Mo₃Si(110)", "note": "Any metal from the precursor by itself grows at this compound face's rates, though it would soon cover the face, so such growth may be false. The precursor's carbon has no sink in the model's main runs, so any that stays shuts the face, and limits the growth by assumption. A lack of deposition by the precursor alone, or a window's upper end, is therefore no sign that it's stable. In the other limit, if its carbon can also become graphite with no barrier, which may be too easy, the precursor alone first goes on depositing at 500 °C in rev-vdW-DF2. Only bare C atoms and chains become graphite, so any other fragments can jam the face, and delay that by over 100 K. ", "rev-vdW-DF2": 0.0, "r²SCAN+rVV10": 0.0, "optB88-vdW": 0.0, "RPBE": 0.0}, {"member": "Mo₅Si₃(110)", "note": "The precursor's carbon has no sink in the model's main runs, so any that stays shuts the face, and limits the growth by assumption. A lack of deposition by the precursor alone, or a window's upper end, is therefore no sign that it's stable. In the other limit, if its carbon can also become graphite with no barrier, which may be too easy, the precursor alone first goes on depositing at 625 °C in rev-vdW-DF2. Only bare C atoms and chains become graphite, so any other fragments can jam the face, and delay that by over 100 K. ", "rev-vdW-DF2": 0.0, "r²SCAN+rVV10": 0.0, "optB88-vdW": 0.0, "RPBE": 0.0}], "agreement": {"margin": 25.0, "all methods but RPBE": {"on_each_member's_sign": {"agree": 0, "disagree": 0, "too_close_to_tell": 2}, "on_each_pair's_order": {"agree": 0, "disagree": 0, "too_close_to_tell": 1}}, "all methods": {"on_each_member's_sign": {"agree": 0, "disagree": 0, "too_close_to_tell": 2}, "on_each_pair's_order": {"agree": 0, "disagree": 0, "too_close_to_tell": 1}}, "r²SCAN+rVV10 against rev-vdW-DF2": {"on_each_member's_sign": {"agree": 0, "disagree": 0, "too_close_to_tell": 2}, "on_each_pair's_order": {"agree": 0, "disagree": 0, "too_close_to_tell": 1}, "mean_difference": 0.0, "mean_absolute_difference_as_percent_of_the_mean_size": null, "mean_absolute_difference_in_changes_between_members_as_percent_of_their_mean_size": null}, "optB88-vdW against rev-vdW-DF2": {"on_each_member's_sign": {"agree": 0, "disagree": 0, "too_close_to_tell": 2}, "on_each_pair's_order": {"agree": 0, "disagree": 0, "too_close_to_tell": 1}, "mean_difference": 0.0, "mean_absolute_difference_as_percent_of_the_mean_size": null, "mean_absolute_difference_in_changes_between_members_as_percent_of_their_mean_size": null}, "RPBE against rev-vdW-DF2": {"on_each_member's_sign": {"agree": 0, "disagree": 0, "too_close_to_tell": 2}, "on_each_pair's_order": {"agree": 0, "disagree": 0, "too_close_to_tell": 1}, "mean_difference": 0.0, "mean_absolute_difference_as_percent_of_the_mean_size": null, "mean_absolute_difference_in_changes_between_members_as_percent_of_their_mean_size": null}}}]}